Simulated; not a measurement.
{"series": "Wet etching by HF₂⁻, with 1 further water molecule: Si–OSi(OH)₃, with OH or F on the centre", "what_changes": "the number of F groups on the centre", "about": "These values are gathered from the members' own records, and the series may have further members that aren't given here. A pair of members is compared in the methods that have both. The methods disagree on it if two put it in opposite orders, each by more than any stated margin, and it's otherwise too close to tell if one is within that margin. Signs are counted likewise. A percentage is null where the mean size is within the margin. Agreement between methods doesn't show that they're right.", "quantities": [{"quantity": "the free-energy barrier at 25 °C, in kJ/mol, as the largest rise from the separate reactants, their complex or an intermediate", "methods_and_checks": ["Each cluster is a free molecule, whose name gives the bond that breaks after a dash, or as atoms 1 and 2 of its SMILES, and one step's rate isn't a film's etch rate. The functionals' values are def2-TZVPD single points by PySCF 2.15.1, in SMD water unless another continuum is named, on B3LYP-D4's structures, which a learned potential proposed, and with B3LYP-D4's vibrations. Any CCSD(T) is Psi4 1.11's DLPNO, with MP2's correction to the basis limit and ωB97M-V's solvation. The separate reactants are the cluster alone, and the etchant with its waters, each at 1 mol/L but for water, which is pure. Every method's barrier is along the path whose top is the lowest found by ωB97M-V, though it may start from a minimum beside that path, and every method's highest free energy is on that same path, which needn't be the lowest by the other methods. These calculations missed their check against measurements. ωB97M-V's barriers are 13 kJ/mol (17%) off on average for molecules in water, and order 49 of 53 clearly different pairs rightly, but its differences are about as far off as the measured ones are large. Against films' etch rates it's 27 kJ/mol (30%) off for Si, Ge and their compounds, and 44 (54%) too low for metals' oxides. It orders only 24 of 35 clear pairs of films rightly, and wrongly makes nitride faster than silica in dilute HF, and Ge slower than Si in H₂O₂.", "The continuum alone hydrates a small ion too weakly, so with few waters the separate reactants lie too high, by tens of kJ/mol where there are none, and the levels above them are too low. The barrier can still be much higher, with so little water to carry a proton or hydrate the group that leaves."], "members": [{"member": "Si(OH)₃–OSi(OH)₃", "note": "Associative.", "ωB97M-V": 37.1, "PBE0-D3(BJ)": 44.6, "r²SCAN-D4": 42.6, "LC-ωPBE-D3(BJ)": 39.3, "CCSD(T)": 37.0, "ωB97M-V in C-PCM": 38.4}, {"member": "Si(OH)₂F–OSi(OH)₃", "note": "Associative.", "ωB97M-V": 38.2, "PBE0-D3(BJ)": 45.8, "r²SCAN-D4": 38.2, "LC-ωPBE-D3(BJ)": 40.7, "CCSD(T)": 38.6, "ωB97M-V in C-PCM": 40.1}, {"member": "SiF₃–OSi(OH)₃", "note": "Associative.", "ωB97M-V": 32.4, "PBE0-D3(BJ)": 44.1, "r²SCAN-D4": 34.0, "LC-ωPBE-D3(BJ)": 36.1, "CCSD(T)": 41.3, "ωB97M-V in C-PCM": 45.4}], "agreement": {"margin": 4.0, "all methods": {"on_each_member's_sign": {"agree": 3, "disagree": 0}, "on_each_pair's_order": {"agree": 0, "disagree": 2, "too_close_to_tell": 1}}, "PBE0-D3(BJ) against ωB97M-V": {"on_each_member's_sign": {"agree": 3, "disagree": 0}, "on_each_pair's_order": {"agree": 0, "disagree": 0, "too_close_to_tell": 3}, "mean_difference": 8.93, "mean_absolute_difference_as_percent_of_the_mean_size": 24.9, "mean_absolute_difference_in_changes_between_members_as_percent_of_their_mean_size": null}, "r²SCAN-D4 against ωB97M-V": {"on_each_member's_sign": {"agree": 3, "disagree": 0}, "on_each_pair's_order": {"agree": 2, "disagree": 0, "too_close_to_tell": 1}, "mean_difference": 2.37, "mean_absolute_difference_as_percent_of_the_mean_size": 6.6, "mean_absolute_difference_in_changes_between_members_as_percent_of_their_mean_size": null}, "LC-ωPBE-D3(BJ) against ωB97M-V": {"on_each_member's_sign": {"agree": 3, "disagree": 0}, "on_each_pair's_order": {"agree": 1, "disagree": 0, "too_close_to_tell": 2}, "mean_difference": 2.8, "mean_absolute_difference_as_percent_of_the_mean_size": 7.8, "mean_absolute_difference_in_changes_between_members_as_percent_of_their_mean_size": null}, "CCSD(T) against ωB97M-V": {"on_each_member's_sign": {"agree": 3, "disagree": 0}, "on_each_pair's_order": {"agree": 0, "disagree": 1, "too_close_to_tell": 2}, "mean_difference": 3.07, "mean_absolute_difference_as_percent_of_the_mean_size": 8.7, "mean_absolute_difference_in_changes_between_members_as_percent_of_their_mean_size": null}, "ωB97M-V in C-PCM against ωB97M-V": {"on_each_member's_sign": {"agree": 3, "disagree": 0}, "on_each_pair's_order": {"agree": 0, "disagree": 2, "too_close_to_tell": 1}, "mean_difference": 5.4, "mean_absolute_difference_as_percent_of_the_mean_size": 15.0, "mean_absolute_difference_in_changes_between_members_as_percent_of_their_mean_size": null}}}, {"quantity": "the path's highest free energy above the separate reactants at 25 °C, in kJ/mol", "methods_and_checks": ["Each cluster is a free molecule, whose name gives the bond that breaks after a dash, or as atoms 1 and 2 of its SMILES, and one step's rate isn't a film's etch rate. The functionals' values are def2-TZVPD single points by PySCF 2.15.1, in SMD water unless another continuum is named, on B3LYP-D4's structures, which a learned potential proposed, and with B3LYP-D4's vibrations. Any CCSD(T) is Psi4 1.11's DLPNO, with MP2's correction to the basis limit and ωB97M-V's solvation. The separate reactants are the cluster alone, and the etchant with its waters, each at 1 mol/L but for water, which is pure. Every method's barrier is along the path whose top is the lowest found by ωB97M-V, though it may start from a minimum beside that path, and every method's highest free energy is on that same path, which needn't be the lowest by the other methods. These calculations missed their check against measurements. ωB97M-V's barriers are 13 kJ/mol (17%) off on average for molecules in water, and order 49 of 53 clearly different pairs rightly, but its differences are about as far off as the measured ones are large. Against films' etch rates it's 27 kJ/mol (30%) off for Si, Ge and their compounds, and 44 (54%) too low for metals' oxides. It orders only 24 of 35 clear pairs of films rightly, and wrongly makes nitride faster than silica in dilute HF, and Ge slower than Si in H₂O₂.", "The continuum alone hydrates a small ion too weakly, so with few waters the separate reactants lie too high, by tens of kJ/mol where there are none, and the levels above them are too low. The barrier can still be much higher, with so little water to carry a proton or hydrate the group that leaves."], "members": [{"member": "Si(OH)₃–OSi(OH)₃", "ωB97M-V": 27.7, "PBE0-D3(BJ)": 30.7, "r²SCAN-D4": 23.2, "LC-ωPBE-D3(BJ)": 36.5, "CCSD(T)": 30.2, "ωB97M-V in C-PCM": 27.5}, {"member": "Si(OH)₂F–OSi(OH)₃", "ωB97M-V": 29.1, "PBE0-D3(BJ)": 31.7, "r²SCAN-D4": 18.6, "LC-ωPBE-D3(BJ)": 38.3, "CCSD(T)": 31.8, "ωB97M-V in C-PCM": 28.8}, {"member": "SiF₃–OSi(OH)₃", "ωB97M-V": 4.8, "PBE0-D3(BJ)": 18.4, "r²SCAN-D4": 0.1, "LC-ωPBE-D3(BJ)": 14.9, "CCSD(T)": 14.7, "ωB97M-V in C-PCM": 17.6}], "agreement": {"margin": 4.0, "all methods": {"on_each_member's_sign": {"agree": 2, "disagree": 0, "too_close_to_tell": 1}, "on_each_pair's_order": {"agree": 2, "disagree": 0, "too_close_to_tell": 1}}, "PBE0-D3(BJ) against ωB97M-V": {"on_each_member's_sign": {"agree": 3, "disagree": 0}, "on_each_pair's_order": {"agree": 2, "disagree": 0, "too_close_to_tell": 1}, "mean_difference": 6.4, "mean_absolute_difference_as_percent_of_the_mean_size": 31.2, "mean_absolute_difference_in_changes_between_members_as_percent_of_their_mean_size": 45.3}, "r²SCAN-D4 against ωB97M-V": {"on_each_member's_sign": {"agree": 2, "disagree": 0, "too_close_to_tell": 1}, "on_each_pair's_order": {"agree": 2, "disagree": 0, "too_close_to_tell": 1}, "mean_difference": -6.57, "mean_absolute_difference_as_percent_of_the_mean_size": 32.0, "mean_absolute_difference_in_changes_between_members_as_percent_of_their_mean_size": 24.7}, "LC-ωPBE-D3(BJ) against ωB97M-V": {"on_each_member's_sign": {"agree": 3, "disagree": 0}, "on_each_pair's_order": {"agree": 2, "disagree": 0, "too_close_to_tell": 1}, "mean_difference": 9.37, "mean_absolute_difference_as_percent_of_the_mean_size": 45.6, "mean_absolute_difference_in_changes_between_members_as_percent_of_their_mean_size": 5.3}, "CCSD(T) against ωB97M-V": {"on_each_member's_sign": {"agree": 3, "disagree": 0}, "on_each_pair's_order": {"agree": 2, "disagree": 0, "too_close_to_tell": 1}, "mean_difference": 5.03, "mean_absolute_difference_as_percent_of_the_mean_size": 24.5, "mean_absolute_difference_in_changes_between_members_as_percent_of_their_mean_size": 30.5}, "ωB97M-V in C-PCM against ωB97M-V": {"on_each_member's_sign": {"agree": 3, "disagree": 0}, "on_each_pair's_order": {"agree": 2, "disagree": 0, "too_close_to_tell": 1}, "mean_difference": 4.1, "mean_absolute_difference_as_percent_of_the_mean_size": 21.6, "mean_absolute_difference_in_changes_between_members_as_percent_of_their_mean_size": 53.9}}}]}